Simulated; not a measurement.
{"material": "CuAu", "structure_type": "space group P4/mmm", "space_group": "P4/mmm (123)", "method": "Plane-wave PAW DFT, on a perfect, fully ordered crystal. r²SCAN, PBEsol and RPBE each relaxed it at 0 K within its space group, and searched its primitive cell for a lower electronic or magnetic state. Each keeps its own lattice. The main method is r²SCAN, whose lattice and moments any further method takes, with no such search. Spin–orbit coupling is left out unless it's named. The values are thermal means at 295 K over the interpolated bands' Fermi surface, of both spins. ρλ is the resistivity times the mean free path if every state has the same path, and at equal specularity and reflection a lower one usually means that walls and grain boundaries cost less. Its mean is that of the mean conductivity. The ballistic conductance is per area of the named plane. Sheets are counted in the double-zone scheme where the space group sticks bands together. These values have no lab check of their own.", "conventional_cell_by_method": {"r²SCAN": {"a_A": 2.8636, "c_A": 3.5432}, "PBEsol": {"a_A": 2.8138, "c_A": 3.5899}, "RPBE": {"a_A": 2.9069, "c_A": 3.6649}}, "primitive_cell_in_r²SCAN": {"vectors_A": [[2.8636, 0.0, 0.0], [0.0, 2.8636, 0.0], [0.0, 0.0, 3.5432]], "fractional_sites": [["Cu", 0.0, 0.0, 0.0], ["Au", 0.5, 0.5, 0.5]]}, "doubts": ["Some of these results are doubtful; see the notes after them."], "by_method": {"r²SCAN": {"rho_lambda_1e-16_ohm_m2": {"along a": 7.57, "along c": 8.88, "mean": 7.96}, "ballistic_conductance_1e15_S_m2": {"(001)": 0.876, "(100)": 0.997, "(110)": 0.944, "(101)": 0.916, "(111)": 0.963, "mean over all planes": 0.942}, "area_of_both_spins_per_A2": 38.4, "mean_speed_1e5_m_s": 12.4, "states_per_eV_and_atom": 0.281}, "PBEsol": {"rho_lambda_1e-16_ohm_m2": {"along a": 8.05, "along c": 8.68, "mean": 8.25}, "ballistic_conductance_1e15_S_m2": {"(001)": 0.876, "(100)": 0.953, "(110)": 0.893, "(101)": 0.887, "(111)": 0.92, "mean over all planes": 0.909}, "area_of_both_spins_per_A2": 37.1, "mean_speed_1e5_m_s": 11.3, "states_per_eV_and_atom": 0.301}, "RPBE": {"rho_lambda_1e-16_ohm_m2": {"along a": 7.91, "along c": 9.27, "mean": 8.32}, "ballistic_conductance_1e15_S_m2": {"(001)": 0.837, "(100)": 0.955, "(110)": 0.902, "(101)": 0.88, "(111)": 0.921, "mean over all planes": 0.902}, "area_of_both_spins_per_A2": 36.7, "mean_speed_1e5_m_s": 11.6, "states_per_eV_and_atom": 0.308}, "r²SCAN with spin–orbit coupling": {"rho_lambda_1e-16_ohm_m2": {"along a": 8.01, "along c": 8.88, "mean": 8.28}, "ballistic_conductance_1e15_S_m2": {"(001)": 0.86, "(100)": 0.947, "(110)": 0.898, "(101)": 0.881, "(111)": 0.924, "mean over all planes": 0.906}, "area_of_both_spins_per_A2": 36.9, "mean_speed_1e5_m_s": 11.7, "states_per_eV_and_atom": 0.292}, "LAK": {"rho_lambda_1e-16_ohm_m2": {"along a": 7.4, "along c": 8.95, "mean": 7.86}, "ballistic_conductance_1e15_S_m2": {"(001)": 0.874, "(100)": 1.01, "(110)": 0.963, "(101)": 0.929, "(111)": 0.98, "mean over all planes": 0.955}, "area_of_both_spins_per_A2": 38.9, "mean_speed_1e5_m_s": 13.0, "states_per_eV_and_atom": 0.272}, "TASK": {"rho_lambda_1e-16_ohm_m2": {"along a": 7.35, "along c": 9.09, "mean": 7.85}, "ballistic_conductance_1e15_S_m2": {"(001)": 0.864, "(100)": 1.02, "(110)": 0.97, "(101)": 0.93, "(111)": 0.982, "mean over all planes": 0.955}, "area_of_both_spins_per_A2": 38.9, "mean_speed_1e5_m_s": 13.5, "states_per_eV_and_atom": 0.261}, "HSE06": {"rho_lambda_1e-16_ohm_m2": {"along a": 7.78, "along c": 9.01, "mean": 8.15}, "ballistic_conductance_1e15_S_m2": {"(001)": 0.851, "(100)": 0.969, "(110)": 0.916, "(101)": 0.902, "(111)": 0.941, "mean over all planes": 0.92}, "area_of_both_spins_per_A2": 37.5, "mean_speed_1e5_m_s": 14.7, "states_per_eV_and_atom": 0.235}}, "mean_rho_lambda": {"range_across_methods_as_percent_of_their_mean": 5.8, "over_copper's_in_the_same_functional": {"r²SCAN": 1.21, "PBEsol": 1.26, "RPBE": 1.2, "r²SCAN with spin–orbit coupling": 1.26, "LAK": 1.19, "TASK": 1.19, "HSE06": 1.24}}, "sheets_in_r²SCAN_at_0_K_with_at_least_1_percent_of_the_area": [{"copies": 1, "form": "open", "percent_of_the_area": 60.0, "mean_speed_1e5_m_s": 12.3}, {"copies": 1, "form": "open", "percent_of_the_area": 40.0, "mean_speed_1e5_m_s": 12.5}], "percent_of_the_projected_states_within_0.1_eV_of_the_Fermi_level_in_r²SCAN": {"Cu s": 17, "Cu p": 12, "Cu d": 20, "Au s": 23, "Au p": 11, "Au d": 18}, "notes_on_the_results": {"doubts": ["Its lattice has imaginary harmonic phonons at 295 K in r²SCAN, PBEsol and r²SCAN with spin–orbit coupling, of up to 2.3i meV. Whether the real crystal keeps this structure wasn't calculated."]}, "run_times": ["r²SCAN relaxation of the crystal, with a search for lower electronic states, in the DFT code (2 atoms): 25 s on 32 vCPUs (AMD EPYC).", "PBEsol relaxation of the crystal, with a search for lower electronic states, in the DFT code (2 atoms): 21 s on 32 vCPUs (AMD EPYC).", "RPBE relaxation of the crystal, with a search for lower electronic states, in the DFT code (2 atoms): 23 s on 32 vCPUs (AMD EPYC).", "r²SCAN Fermi surface, in the DFT code (2 atoms): 14 s on 16 vCPUs (Intel Xeon).", "PBEsol Fermi surface, in the DFT code (2 atoms): 7 s on 16 vCPUs (Intel Xeon).", "RPBE Fermi surface, in the DFT code (2 atoms): 8 s on 16 vCPUs (Intel Xeon).", "r²SCAN with spin–orbit coupling Fermi surface, in the DFT code (2 atoms): 12 s on 16 vCPUs (AMD EPYC).", "LAK Fermi surface, in the DFT code (2 atoms): 9 s on 16 vCPUs (Intel Xeon).", "TASK Fermi surface, in the DFT code (2 atoms): 7 s on 16 vCPUs (Intel Xeon 6975P-C).", "HSE06 Fermi surface, in the DFT code (2 atoms): 12 s on 16 vCPUs (AMD EPYC)."]}